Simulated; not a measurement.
{"reaction": "Rh(CH2CHCH2)(CO)2 + HBr → RhH(CH2CHCH2)Br(CO)2", "what": "Oxidative addition in the gas: the metal inserts into the Br–H bond of HBr.", "abbreviations": {"CH2CHCH2": "allyl"}, "about": "One reaction of two uncharged molecules in the gas. The first is a precursor for atomic layer or chemical vapour deposition, a fragment of one or the product of its earlier exchanges, and the other a co-reactant, etchant, by-product or radical that it may meet. Such reactions run where doses overlap, and are only analogues of those on a surface. The reaction was listed by rule, so the same pair may react faster in another way, and its molecules may never have been made. Each is taken as a monomer, though some, such as BH3 and many of Al's, dimerise. Formulas show which atoms are joined, and no multiple bonds.", "method": {"program": "PySCF 2.15.1, in Gaussian basis sets with density fitting. Elements beyond Kr have scalar-relativistic core potentials, and lighter ones no relativity.", "search": "The learned potential OrbMol-v2 searched each molecule's shapes, conformers and spins. It sought the path from random guesses with the bonds half made, and by drawing the free molecules together, and followed each saddle down on both sides. Isomers of one complex are taken to interconvert freely.", "structures": "The lowest few forms of each molecule and the lowest path's saddles were relaxed in ωB97X-D3(BJ), in def2-TZVP with def2-SVP on C and H. So were that path's intermediates, and the reactants' complex and the deepest one where the potential binds them by over 34 kJ/mol, in one whole spin. That functional also gave the harmonic vibrations (by finite differences), the dipoles, the Mayer bond orders and the Hirshfeld charges, whose free atoms are spherical, spin-restricted Hartree–Fock ones.", "energies": "Single points on those structures in def2-TZVPD, with no counterpoise correction. ωB97M-V is the main method, and each molecule has the spin that is lowest in it. Open shells are unrestricted, and so is a singlet saddle, pair's complex or molecule with a partly filled d shell, where ωB97X-D3(BJ) finds that lower. Those states were tested for stability only in that functional, from which the others start. The d⁰ molecules of Cr, Ru and Os were tested too, unless a doubt says otherwise, but are taken as open shells only where all four functionals prefer that by 8 kJ/mol or more, since exact exchange favours it. Other singlet molecules are restricted and untested. r²SCAN has no exact exchange, and usually puts barriers too low. Spin–orbit coupling is left out, but for the levels of free O, OH and halogen atoms, which are from separate first-order PBE0 runs in our DFT code.", "CCSD(T)": "On restricted Hartree–Fock orbitals with a frozen core, in def2-TZVPP, plus MP2's change on going to def2-QZVPP. It isn't extrapolated to a complete basis. Transition metals' outer s and p shells, and the d shells of Ga to Br and In to I, are correlated in these valence bases with no counterpoise correction, which overbinds their saddles and complexes (by up to 26 kJ/mol, or 39%, in a few tests in MP2).", "thermal_terms": "Ideal gases at 1 bar, of rigid rotors with unscaled harmonic vibrations, each in one conformer. The entropy of modes under about 100 cm⁻¹ is damped by Grimme's formula. All the methods share these terms.", "rates": "Transition-state theory from the free reactants over each saddle, with Eckart's tunnelling. That is in series with their meeting, as hard spheres 5 Å across, and with the products' parting, by detailed balance with such a meeting (or for a single product, with its falling apart at kT/h). They're forward rates, in the limit of high pressure, with any complex in a steady state. An error of 10 kJ/mol changes one eightfold at 300 °C. The shared entropies' error can be tenfold too, and isn't in the spread."}, "known_errors": ["Against measurements on small molecules, ωB97M-V missed three of our five marks. Its reaction enthalpies are off by 7 kJ/mol on average (8%) in 27 cases with no transition metal, which passed, and by 20 (24%) in 14 with one, which missed. Its 16 rates of abstraction are off threefold on average, which passed. Its 12 other rates are off twentyfold, and their changes between like cases by 106%, which missed. The worst are its only two of transition metals: Ti(NMe2)4 with NH3 is ten million times too slow, for no known reason, and Fe(CO)4 with H2, which changes spin, 20,000 times too fast. Its 20 activation energies are off by 7 kJ/mol (42%), which missed. In that order CCSD(T), which lacks that Ti case, is off by 6%, 16%, elevenfold, eightfold and 21%. Four more cases have no calculated rate. Nearly all the rates are of silanes and germanes, and none is of Mo, W, Ru, Rh or Ir, nor of an exchange between centres, a silylation, an addition to an oxo or a transfer of O.", "In 47 random cases with a rate, most of them small, a separate search from other random starts gave one over ten times higher in 1 (2%), by 300,000 times, and over ten times lower in 2.", "DFT refines only the potential's lowest saddle for a stage, unless that fails. "], "molecules": {"Rh(CH2CHCH2)(CO)2": {"spin": "singlet", "charges_e": ["Rh +0.16"], "dipole_D": 2.03, "symmetry_number": 1}, "HBr": {"spin": "singlet", "reacting_bonds": ["Br–H 1.42 Å, order 0.99"], "charges_e": ["Br -0.10"], "dipole_D": 0.95, "symmetry_number": 1}, "RhH(CH2CHCH2)Br(CO)2": {"spin": "singlet", "reacting_bonds": ["Rh–Br 2.57 Å, order 0.80", "Rh–H 1.55 Å, order 0.83"], "charges_e": ["Rh +0.31"], "dipole_D": 5.33, "symmetry_number": 1}}, "the_parted_bond_in_the_product": "Br–H 4.12 Å, order 0.07", "reaction_enthalpy_at_298_K_kJ_mol": {"ωB97M-V": -50.8, "PW6B95-D3(BJ)": -38.3, "PBE0-D3(BJ)": -43.8, "r²SCAN-D4": -51.3, "CCSD(T)": -49.4, "range": "13.0 kJ/mol, 28% of their mean size", "signs": "agree"}, "of_which_zero_point_kJ_mol": 13.0, "reaction_entropy_at_298_K_J_mol_K": -156.0, "ωB97M-V_reaction_free_energy_at_1_bar_kJ_mol": {"100 °C": 7.6, "200 °C": 23.4, "300 °C": 39.2, "400 °C": 55.0}, "paths": [{"whole_spin": "singlet", "tries": 176, "path": "The lowest found. A lower one may exist.", "stages": [{"saddle_between": "the reactants' complex and the product, by descents in DFT", "imaginary_mode_cm-1": "112i", "enthalpy_over_the_free_reactants_at_298_K_kJ_mol": {"ωB97M-V": 42.9, "PW6B95-D3(BJ)": 45.9, "PBE0-D3(BJ)": 37.2, "r²SCAN-D4": 29.5, "CCSD(T)": 36.6, "range": "16.4 kJ/mol, 43% of their mean size", "signs": "agree"}, "of_which_zero_point_kJ_mol": 1.9, "entropy_at_298_K_J_mol_K": -145.7, "parting": ["Br–H 1.57 Å, order 0.64"], "forming": ["Rh–Br 2.72 Å, order 0.41", "Rh–H 1.78 Å, order 0.30"], "charge_on_the_first_reactants_atoms_e": 0.1, "structure_Å": "Rh 0.00 0.00 0.00; C 1.43 -0.17 1.62; H 1.77 0.85 1.80; H 1.15 -0.73 2.52; C 1.89 -0.88 0.48; H 1.91 -1.97 0.46; C 2.04 -0.12 -0.72; H 2.22 -0.64 -1.66; H 2.47 0.88 -0.65; C -0.24 1.83 -0.74; O -0.34 2.89 -1.15; C -1.53 -0.07 1.14; O -2.42 -0.10 1.86; Br -0.88 -1.80 -1.84; H -0.34 -1.71 -0.36"}]}], "rates": {"°C": [100, 200, 300, 400], "log10_rate_constant_cm3_per_molecule_and_s": {"ωB97M-V": [-20.1, -18.7, -17.7, -17.1], "PW6B95-D3(BJ)": [-20.5, -19.0, -18.0, -17.3], "PBE0-D3(BJ)": [-19.3, -18.0, -17.2, -16.6], "r²SCAN-D4": [-18.2, -17.2, -16.5, -16.0], "CCSD(T)": [-19.2, -18.0, -17.2, -16.6], "range": [2.3, 1.8, 1.5, 1.3]}, "ωB97M-V_log10_chance_per_collision": [-10.5, -9.2, -8.3, -7.7], "ωB97M-V_limited_at_300_°C_by": "a saddle", "ωB97M-V_tunnelling_factor_at_the_highest_saddle": [1.0, 1.0, 1.0, 1.0]}, "doubts": ["A single product has to lose its energy in collisions, so at a reactor's low pressure the rate can be far lower, or the product may fall apart in another way.", "Some of these results are doubtful; see the notes after them."], "notes_on_the_results": {"doubts": ["The product's values are for its lowest isomer, whose new ligands are 175° apart. The path may end in a higher isomer that has them side by side, and no way between the two was sought."]}, "run_times": ["search over shapes, conformers and spins, with the learned potential OrbMol-v2, 3 runs (2 to 15 atoms): 14 to 76 s each on 4 vCPUs (AMD EPYC).", "ωB97X-D3(BJ) relaxations and vibrations, and single points in four functionals, in PySCF, 2 runs (13 to 15 atoms): 844 to 1,397 s each on 8 vCPUs (AMD EPYC, Intel Xeon).", "ωB97X-D3(BJ) relaxations and vibrations, and single points in four functionals, in PySCF (2 atoms): 10 s on 4 vCPUs (AMD EPYC).", "search for a reaction's path, with the learned potential OrbMol-v2, 2 runs (15 atoms): 685 to 704 s each on 16 vCPUs (AMD EPYC).", "ωB97X-D3(BJ) saddle search and vibrations, and single points in four functionals, in PySCF (15 atoms): 3,677 s on 8 vCPUs (AMD EPYC).", "CCSD(T) in a triple-zeta basis, and MP2 in that and a quadruple-zeta one, in PySCF, 2 runs (15 atoms): 5,916 to 10,933 s each on 32 vCPUs (AMD EPYC).", "CCSD(T) in a triple-zeta basis, and MP2 in that and a quadruple-zeta one, in PySCF (13 atoms): 2,794 s on 16 vCPUs (AMD EPYC).", "CCSD(T) in a triple-zeta basis, and MP2 in that and a quadruple-zeta one, in PySCF (2 atoms): 6 s on 4 vCPUs (AMD EPYC)."]}